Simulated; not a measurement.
{"series": "Core-level shifts of Mg in cuprite Cu₂O", "what_changes": "its site, its partner and the charge", "about": "These values are gathered from the members' own records, and the series may have further members that aren't given here. A pair of members is compared in the methods that have both. The methods disagree on it if two put it in opposite orders, each by more than any stated margin, and it's otherwise too close to tell if one is within that margin. Signs are counted likewise. A percentage is null where the mean size is within the margin. Agreement between methods doesn't show that they're right.", "quantities": [{"quantity": "its Mg 2p shift, against the line of Mg_Cu(+1) in the same crystal, in eV", "methods_and_checks": ["Each is a ΔSCF shift in VASP, with a whole core hole, on r²SCAN's structure in a cell of 120 sites, and is positive for a higher binding energy. A small v is a vacancy. This method missed its lab check: r²SCAN's shifts of hosts' atoms were a mean 56% off those measured for the same bonds at surfaces, at interfaces and in films, mostly too large at charged defects and too small at neutral ones, and its shifts of guests were 89% off. That of Si–H in silicon had the wrong sign, and no metal's line was checked. In our test on one pair of gas molecules, the frozen core of this PAW file for Mg made the Mg 2p shift 13% larger than all-electron ΔSCF's in PySCF."], "members": [{"member": "Mg_Cu–Mg_Cu(+2), its first Mg", "note": "The Mg has 4 O at 1.94 to 2.12 Å.", "r²SCAN": 0.51, "HSE06": 0.57, "PBEsol": 0.48}, {"member": "Mg_Cu–Mg_Cu(+2), its second Mg", "note": "The Mg has 4 O at 2.00 to 2.03 Å. With the hole the lowest empty level lies only 0.18 eV in PBEsol above the highest filled one, at this k-point. So some charge may have fallen towards that hole, or another final state may lie close by, and this shift is less sure.", "r²SCAN": 0.78, "HSE06": 0.88, "PBEsol": 0.71}, {"member": "Mg_Cu–Na_Cu(+1)", "note": "The Mg has 4 O at 1.96 to 2.07 Å.", "r²SCAN": -0.12, "HSE06": -0.14, "PBEsol": -0.11}, {"member": "Mg_Cu–v_Cu(0)", "note": "The Mg has 4 O at 1.99 to 2.00 Å.", "r²SCAN": -0.84, "HSE06": -0.91, "PBEsol": -0.8}, {"member": "Mg_Cu–v_O(-1)", "note": "The Mg has 4 O at 1.90 to 2.06 Å.", "r²SCAN": -1.9, "HSE06": -2.07, "PBEsol": -1.81}], "agreement": {"margin": 0.1, "all methods": {"on_each_member's_sign": {"agree": 5, "disagree": 0}, "on_each_pair's_order": {"agree": 10, "disagree": 0}}, "HSE06 against r²SCAN": {"on_each_member's_sign": {"agree": 5, "disagree": 0}, "on_each_pair's_order": {"agree": 10, "disagree": 0}, "mean_difference": -0.02, "mean_absolute_difference_as_percent_of_the_mean_size": 10.1, "mean_absolute_difference_in_changes_between_members_as_percent_of_their_mean_size": 10.0}, "PBEsol against r²SCAN": {"on_each_member's_sign": {"agree": 5, "disagree": 0}, "on_each_pair's_order": {"agree": 10, "disagree": 0}, "mean_difference": 0.008, "mean_absolute_difference_as_percent_of_the_mean_size": 5.8, "mean_absolute_difference_in_changes_between_members_as_percent_of_their_mean_size": 5.8}}}]}